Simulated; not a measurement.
{"material": "Pm-3m TiRu(111) on P6₃/mmc LaSeF(0001)", "family": "metals on semiconductors and insulators", "design": {"substrate": "LaSeF", "film": "TiRu", "fit": 1}, "method": "One abrupt interface between two stoichiometric slabs in vacuum, at 0 K, with the film strained to the substrate. Indices are on the axes of each space group's standard setting. Each crystal was relaxed beforehand in r²SCAN+rVV10 in VASP. The learned potential PET-MAD ranked its faces and endings, and with D3 chose the arrangement, and but for magnetic metals and some other magnets set the film's thinning and inner displacements and each slab's far face, which DFT holds as they are. r²SCAN+rVV10 in our DFT code (PAW, 480 eV, dipole correction) relaxed up to 6 Å on each side of the interface, and the same atoms of each slab alone, for up to three pairs of endings. The values are those of the pair with the highest work of separation less the cost of its two cuts, which is the potential's less what the bare slabs gain in DFT. Band edges are those of the unstrained bulk crystals in HSE06, plus any spin–orbit shift from r²SCAN in VASP, lined up by the atoms' potentials in each slab's middle, and followed to the interface along any field there.", "check_against_measurements": {"summary": "The barriers were compared with published measurements on 249 pairs, whatever face was measured and with a pair's two barriers related by its measured gap, and were 0.45 eV off for electrons and 0.53 for holes (root mean square), with the largest misses on wide gaps. Their differences between two substrates under one metal beat predicting none, though for electrons only narrowly without the gaps of over 5 eV, but those between two metals on one substrate didn't: they were 0.44 eV off against 0.38, though 70% of those measured at 0.2 eV or more had the right sign. The works were compared with those of 62 pairs, mostly from liquid drops on ceramics or glass and then raised by 28% (the median by which the solid metals' calculated surface energies exceed their liquids' measured surface tensions), and were 0.76 J/m² too high on average, most of all on nitrides, SiC and diamond, and their differences were worse than predicting none (1.04 against 0.54 J/m²). The dipole is unchecked. Where two metals' barriers were calculated to differ by 0.65 eV or more, the measured difference was typically a third of that, so a ranking of metals is the calculation's, and may not hold in real contacts. The 25 electron barriers that were calculated at 0.6 eV or less, with 1.5 eV or more for holes, were 0.5 eV too low on average. About a fifth of the library was added after this comparison: most of its magnets, ordered alloys and semimetals, every crystal of over 24 atoms, and those with Pr, Nd or a noble gas. Eleven electron barriers with those metals, seven of them Cr's, were then 0.77 eV off, or 0.43 without Cr on BN, which was 2.2 eV too low. Three more were stopped unfinished.", "properties": {"electron barrier": {"bar": "missed, with an error in a change of substrate of 0.63 eV, against a bar of 0.40 and 1.31 for predicting no change", "least_change_taken_as_resolved": "0.65 eV"}, "hole barrier": {"bar": "missed, with an error in a change of substrate of 0.80 eV, against a bar of 0.40 and 1.71 for predicting no change", "least_change_taken_as_resolved": "0.8 eV"}}, "failed": {"a barrier's change between two metals on one substrate": "an error of 0.44 eV, against a bar of 0.40 and 0.38 for predicting no change", "work of separation": "an error in a change of 1.04 J/m², against a bar of 0.45 and 0.54 for predicting no change"}}, "known_limit": "Against measurements of liquid metals on crystals with a gap, this method's works of separation did worse than predicting no change. They are those of ideal, clean faces, and can be many times the measured ones, above all on diamond, SiC and nitrides.", "warnings": ["Nothing tests how far the two crystals would react in time, or whether this interface could be grown. Other faces, endings or oxygen contents can give very different values."], "caution": "Some of these results are doubtful; see the notes after them.", "substrate": {"formula": "LaSeF", "space_group": "P6_3/mmc", "lattice_lengths_A": [4.205, 4.205, 8.193], "face": "(0001)", "cells_in_the_ending": 2, "outer_planes_before_relaxing": "Se, La₂F₂ at 2.0 Å", "on_the_relaxed_bare_face": "each element's outermost atom lies at a depth of 0.0 Å for Se, 1.3 Å for F and 1.6 Å for La", "hse06_gap_eV": 2.45, "r2scan_rvv10_gap_without_spin_orbit_coupling_eV": 2.08, "spin_orbit_coupling_included": true, "bare_ionisation_energy_eV": 7.1, "bare_electron_affinity_eV": 4.65}, "film": {"formula": "TiRu", "space_group": "Pm-3m", "lattice_lengths_A": [3.064, 3.064, 3.064], "face": "(111)", "cells_in_the_ending": 1, "outer_planes_before_relaxing": "Ru, Ti at 0.9 Å, Ru at 1.8 Å, Ti at 2.7 Å", "on_the_relaxed_bare_face": "each element's outermost atom lies at a depth of 0.0 Å for Ru and 0.7 Å for Ti", "note": "The lattice lengths are the unstrained crystal's, and the bare levels the strained film's.", "bare_work_function_eV": 4.27}, "fit": "2 cells of TiRu(111) on 2 of LaSeF(0001), with [10-1] along [2-1-10], in 30.6 Å² and 58 atoms; the film is strained by −2.9% and −2.9% in the plane and +3.1% along its normal", "values": {"electron_barrier_eV": 0.16, "hole_barrier_eV": 2.28, "work_of_separation_J_per_m2": 2.03, "shortest_distance_across_A": 2.59, "interface_dipole_eV": -0.55}, "standard_errors": {"electron_barrier_eV": 0.2, "hole_barrier_eV": 0.2, "interface_dipole_eV": 0.2}, "definitions": {"electron_barrier_eV": "The substrate's conduction edge less the Fermi level.", "hole_barrier_eV": "The Fermi level less the substrate's valence edge.", "work_of_separation_J_per_m2": "The energy to part the interface into two relaxed slabs, with the film still strained.", "shortest_distance_across_A": "The shortest distance between an atom of the substrate and one of the film.", "interface_dipole_eV": "How far joining raises the film's levels against the substrate's, from where a common vacuum level puts them.", "standard_errors": "Rough allowances for tied endings, a field in a slab, charge in r²SCAN's bands or a semimetal's gap on the k-mesh. They aren't statistical, and leave out the method's own error."}, "search": ["the learned potential PET-MAD, with D3's dispersion, relaxed 64 placings of 4 pairs of endings, and has a work of separation of 2.22 J/m² for this one", "LaSeF(0001) is made neutral by a partly filled outer plane, and ends, before relaxing and in 2 cells of its face, in Se, La₂F₂ at 2.0 Å", "TiRu ends, before relaxing and in one cell of its face, in Ru, Ti at 0.9 Å, Ru at 1.8 Å, Ti at 2.7 Å"], "other_endings": ["in the same DFT with TiRu ending in Ti, Ru at 0.9 Å, Ti at 1.8 Å, Ru at 2.7 Å, which ranks 0.61 J/m² behind: electron barrier −0.24 eV, hole barrier 2.68 eV, dipole −1.00 eV and work of separation 1.42 J/m², with a bare work function of 3.42 eV for TiRu and Ti–F nearest across (its joined cell's furthest atom, of F, moved 0.61 Å; less sure, for charge in r²SCAN's own bands and a negative barrier)", "in the same DFT with LaSeF ending in LaF, Se₂ at 2.0 Å, which ranks 0.77 J/m² behind: electron barrier 0.46 eV, hole barrier 1.99 eV, dipole +1.72 eV and work of separation 1.19 J/m², with a bare ionisation energy of 4.54 eV for LaSeF and Ti–F nearest across (its joined cell's furthest atom, of La, moved 0.71 Å)"], "bonding": "shortest distance across 2.59 Å (Ru–Se, the film's atom first); contacts within 1.17 times their covalent radii and 0.7 Å of both atoms' shortest: Ru–Se 13.1 per nm² at 2.59–2.80 Å, Ti–Se 9.8 per nm² at 2.91–2.98 Å, Ru–La 6.5 per nm² at 3.00–3.14 Å", "structure": {"cell_A": [[-2.103, 3.642, 0.0], [-6.308, -3.642, 0.0], [0.0, 0.0, 46.08]], "symbols": "Se La F La F Se Se La F La F Se Se La F La F Se Se La F La F Se Se La F La F Se Ti Ru Ti Ru Ti Ru Ti Ru Ti Ru Ti Ru Ti Ru Ti Ru Ti Ru Ti Ru Ti Ru Ti Ru Ti Ru Ti Ru", "substrate_atoms": 30, "positions_from_the_learned_potential_A": [[-8.28, 0.07, 6.7], [-2.01, 1.27, 8.29], [-2.37, -1.37, 7.99], [-6.41, 1.15, 8.73], [-6.21, -1.16, 8.63], [-0.07, -0.04, 10.6], [-4.14, 0.04, 10.56], [-4.21, 2.43, 12.63], [-2.1, 1.21, 12.63], [-6.31, -1.21, 12.63], [-4.21, -2.43, 12.63], [0.0, 0.0, 14.68], [-4.21, -0.0, 14.68], [-2.1, 1.21, 16.73], [-4.21, 2.43, 16.73], [-4.21, -2.43, 16.73], [-6.31, -1.21, 16.73], [0.0, 0.0, 18.78], [-4.21, -0.0, 18.78], [-4.21, 2.43, 20.82], [-2.1, 1.21, 20.82], [-6.31, -1.21, 20.82], [-4.21, -2.43, 20.82], [-0.01, -0.0, 22.91], [-4.2, 0.0, 22.89], [-2.11, 1.21, 24.94], [-4.18, 2.44, 25.02], [-4.2, -2.42, 24.79], [-6.34, -1.24, 25.04], [-4.28, -0.05, 26.94], [-6.37, -1.25, 39.38], [-4.26, -2.46, 38.47], [-4.26, -0.03, 37.73], [-6.36, -1.25, 36.73], [-4.26, -2.46, 35.85], [-4.26, -0.03, 34.92], [-6.36, -1.24, 34.02], [-4.26, -2.46, 33.11], [-4.26, -0.03, 32.2], [-6.37, -1.25, 31.31], [-4.27, -2.47, 30.37], [-4.28, -0.05, 29.57], [-6.41, -1.27, 28.42], [-6.28, 1.23, 27.86], [-2.16, -1.25, 39.38], [-2.16, 1.18, 38.47], [-0.06, -0.03, 37.73], [-4.26, 2.4, 36.73], [-2.16, 1.18, 35.85], [-0.05, -0.03, 34.92], [-2.16, -1.24, 34.02], [-2.16, 1.19, 33.11], [-0.06, -0.03, 32.2], [-2.15, -1.24, 31.3], [-2.14, 1.19, 30.37], [-0.02, -0.01, 29.5], [-2.09, -1.21, 28.48], [-2.23, 1.14, 27.84]], "relaxed_positions_A": [[-8.28, 0.07, 6.7], [-2.01, 1.27, 8.29], [-2.37, -1.37, 7.99], [-6.41, 1.15, 8.73], [-6.21, -1.16, 8.63], [-0.07, -0.04, 10.6], [-4.14, 0.04, 10.56], [-4.21, 2.43, 12.63], [-2.1, 1.21, 12.63], [-6.31, -1.21, 12.63], [-4.21, -2.43, 12.63], [0.0, 0.0, 14.68], [-4.21, 0.0, 14.68], [-2.1, 1.21, 16.73], [-4.21, 2.43, 16.73], [-4.21, -2.43, 16.73], [-6.31, -1.21, 16.73], [0.0, 0.0, 18.78], [-4.21, 0.0, 18.78], [-4.21, 2.43, 20.82], [-2.1, 1.21, 20.82], [-6.31, -1.21, 20.82], [-4.21, -2.43, 20.82], [-0.01, -0.01, 22.89], [-4.2, 0.01, 22.85], [-2.12, 1.21, 24.96], [-4.18, 2.44, 25.01], [-4.2, -2.42, 24.82], [-6.36, -1.24, 24.99], [-4.29, -0.05, 26.9], [-6.35, -1.24, 39.48], [-4.24, -2.45, 38.58], [-4.24, -0.02, 37.83], [-6.35, -1.24, 36.84], [-4.24, -2.45, 35.96], [-4.24, -0.02, 35.03], [-6.34, -1.23, 34.13], [-4.24, -2.45, 33.22], [-4.24, -0.02, 32.29], [-6.35, -1.24, 31.42], [-4.25, -2.45, 30.48], [-4.26, -0.03, 29.7], [-6.36, -1.24, 28.57], [-6.28, 1.23, 27.96], [-2.14, -1.24, 39.48], [-2.14, 1.19, 38.58], [-0.04, -0.02, 37.83], [-4.24, 2.4, 36.84], [-2.14, 1.19, 35.96], [-0.04, -0.02, 35.03], [-2.14, -1.23, 34.13], [-2.14, 1.19, 33.22], [-0.04, -0.02, 32.27], [-2.13, -1.23, 31.41], [-2.13, 1.2, 30.44], [-0.01, -0.01, 29.61], [-2.12, -1.23, 28.57], [-2.2, 1.16, 27.96]], "largest_force_eV_per_A": 0.025}, "notes_on_the_results": {"warnings": ["LaSeF's bare levels, and so the dipole, are those of its partly filled plane, and may be far from a real surface's. So may the line-up, where the crystals hardly bond.", "The Fermi level has reached r²SCAN's own conduction band, whose carriers hold it back, so the barriers are less sure. The edges are read just behind the relaxed atoms."]}, "run_times": ["structure search with the learned potential PET-MAD and D3 (58 atoms): 99 s on 16 vCPUs (Intel Xeon).", "r²SCAN+rVV10 potentials and edges of a bulk crystal in our DFT code (6 atoms): 6 s on 16 vCPUs (AMD EPYC).", "HSE06 band edges of a bulk crystal in our DFT code (6 atoms): 10 s on 16 vCPUs (AMD EPYC).", "r²SCAN+rVV10 relaxation of a slab in our DFT code, 7 runs (28 to 58 atoms): 22 to 290 s each on 16 vCPUs (AMD EPYC, Intel Xeon).", "r²SCAN+rVV10 single point of a slab in our DFT code, 7 runs (28 to 58 atoms): 41 to 212 s each on 16 vCPUs (AMD EPYC, Intel Xeon)."]}